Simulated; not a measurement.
{"series": "F at the Σ9 (221)[1-10] symmetric tilt boundary of fcc metals", "what_changes": "the host", "about": "These values are gathered from the members' own records, and the series may have further members that aren't given here. A pair of members is compared in the methods that have both. The methods disagree on it if two put it in opposite orders, each by more than any stated margin, and it's otherwise too close to tell if one is within that margin. Signs are counted likewise. A percentage is null where the mean size is within the margin. Agreement between methods doesn't show that they're right.", "quantities": [{"quantity": "segregation energy, in eV: the guest's lowest form at the boundary less its lowest in the bulk, so negative where it's bound", "methods_and_checks": ["r²SCAN relaxations, from a learned potential's search, with the other methods as single points on those structures, scaled to their own lattices. They're at 0 K, with one guest in a small periodic cell. In our tests on 14 cases in metals, twice the area moved the lowest segregation energy by 0.04 eV on average (6% of the mean size, and at most 0.20 eV), and the change in the work of separation by 0.05 eV on average (5% of the mean size, and at most 0.39 eV). Harder searches on other potentials found a form over 0.05 eV lower, in the bulk or at the boundary, in none of 40 random cases, and on the faces in 1 of 40. This sort missed its lab check, of segregation energies in metals. Differences between guests' enthalpies in one metal were off by 0.43 eV, or 139% of their measured size. The median of three of our higher-energy boundaries stood for a polycrystal. Ours is the lowest site's energy at 0 K, while a measurement is made hot, and averages over many sites."], "members": [{"member": "Cu", "r²SCAN": -0.73, "PBEsol": -0.71, "RPBE": -0.62}, {"member": "Rh", "r²SCAN": -1.23, "PBEsol": -1.27, "RPBE": -1.15}, {"member": "Ir", "r²SCAN": -1.78, "PBEsol": -1.73, "RPBE": -1.66}], "agreement": {"margin": 0.05, "all methods": {"on_each_member's_sign": {"agree": 3, "disagree": 0}, "on_each_pair's_order": {"agree": 3, "disagree": 0}}, "PBEsol against r²SCAN": {"on_each_member's_sign": {"agree": 3, "disagree": 0}, "on_each_pair's_order": {"agree": 3, "disagree": 0}, "mean_difference": 0.01, "mean_absolute_difference_as_percent_of_the_mean_size": 2.9, "mean_absolute_difference_in_changes_between_members_as_percent_of_their_mean_size": 8.6}, "RPBE against r²SCAN": {"on_each_member's_sign": {"agree": 3, "disagree": 0}, "on_each_pair's_order": {"agree": 3, "disagree": 0}, "mean_difference": 0.103, "mean_absolute_difference_as_percent_of_the_mean_size": 8.3, "mean_absolute_difference_in_changes_between_members_as_percent_of_their_mean_size": 3.8}}}, {"quantity": "change in the ideal work of separation, in eV for each guest, when the boundary is parted into two free faces, with the guest in its lowest form on or just under either face", "methods_and_checks": ["r²SCAN relaxations, from a learned potential's search, with the other methods as single points on those structures, scaled to their own lattices. They're at 0 K, with one guest in a small periodic cell. In our tests on 14 cases in metals, twice the area moved the lowest segregation energy by 0.04 eV on average (6% of the mean size, and at most 0.20 eV), and the change in the work of separation by 0.05 eV on average (5% of the mean size, and at most 0.39 eV). Harder searches on other potentials found a form over 0.05 eV lower, in the bulk or at the boundary, in none of 40 random cases, and on the faces in 1 of 40. This sort passed its lab check, of the sign of a guest's effect on cohesion in metals. Most of those measurements are loose, and the size of the change is unchecked."], "members": [{"member": "Cu", "r²SCAN": -1.99, "PBEsol": -2.11, "RPBE": -1.95}, {"member": "Rh", "note": "In r²SCAN, on the faces, the cell without the guest is magnetic, which may be an artefact.", "r²SCAN": -2.8, "PBEsol": -3.07, "RPBE": -2.85}, {"member": "Ir", "r²SCAN": -3.12, "PBEsol": -3.34, "RPBE": -3.26}], "agreement": {"margin": 0.05, "all methods": {"on_each_member's_sign": {"agree": 3, "disagree": 0}, "on_each_pair's_order": {"agree": 3, "disagree": 0}}, "PBEsol against r²SCAN": {"on_each_member's_sign": {"agree": 3, "disagree": 0}, "on_each_pair's_order": {"agree": 3, "disagree": 0}, "mean_difference": -0.203, "mean_absolute_difference_as_percent_of_the_mean_size": 7.7, "mean_absolute_difference_in_changes_between_members_as_percent_of_their_mean_size": 13.3}, "RPBE against r²SCAN": {"on_each_member's_sign": {"agree": 3, "disagree": 0}, "on_each_pair's_order": {"agree": 3, "disagree": 0}, "mean_difference": -0.05, "mean_absolute_difference_as_percent_of_the_mean_size": 2.9, "mean_absolute_difference_in_changes_between_members_as_percent_of_their_mean_size": 15.9}}}]}